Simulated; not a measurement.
{"subject": "Segregation of Cu to the Σ7 (321)[-111] symmetric tilt boundary of Al (fcc)", "series": ["Guests at the Σ7 (321)[-111] symmetric tilt boundary of Al (fcc), in which the guest changes", "Cu at the grain boundaries of Al (fcc), in which the boundary changes", "Cu at the Σ7 (321)[-111] symmetric tilt boundary of fcc metals, in which the host changes"], "method": "Plane-wave PAW r²SCAN, at a cutoff of 450 eV, with no spin–orbit coupling, zero-point energy or entropy. The periodic cell has 208 sites and one guest for every 1.19 nm² of the boundary, 10.2 Å from its images. Its size is fixed, and its second boundary, whose atoms are held, is 14.3 Å away. The learned potential PET-MAD proposed forms at the boundary from 29 starts. r²SCAN relaxed 8 of those forms, mostly the likeliest to be lowest. The perfect crystal, in a cell of 256 sites, was searched likewise. The starts had the guest both on sites and in holes, and an atom that it replaces goes to the perfect crystal. A guest beside a vacancy wasn't tried, and a large one may lie lower there. Relaxations ran to 0.015 eV/Å, looser than the program's default, on 4 k-points with a Gaussian smearing of 0.25 eV. Each energy is a single point on 17 k-points, at a smearing of 0.15 eV, with a search for lower electronic states, extrapolated to no smearing. In those the program solves a few k-points and interpolates to the rest, which isn't its default, and the search's trials take a coarser mesh. The other cells' meshes are about as dense. The other methods are such single points on r²SCAN's lowest structures, scaled to their own volume of Al: PBEsol (360 eV, lengths × 1.0048) and RPBE (360 eV, lengths × 1.0177). Neighbours are an element's atoms up to 1.25 times as far as its nearest. A Bader charge is left out where the program warned that the basins are ill-defined. A segregation energy is a form's energy less that of the guest's lowest form in the perfect crystal, so a negative one means that the boundary binds it. Whether the guest would dissolve or precipitate isn't tested.", "known_errors": "In our tests on 14 cases in metals, twice the area moved the lowest segregation energy by 0.04 eV on average (6% of the mean size, and at most 0.20 eV), and the change in the work of separation by 0.05 eV on average (5% of the mean size, and at most 0.39 eV). Harder searches on other potentials found a form over 0.05 eV lower, in the bulk or at the boundary, in none of 40 random cases, and on the faces in 1 of 40.", "lab_check": "This sort missed its lab check, of segregation energies in metals. Differences between guests' enthalpies in one metal were off by 0.43 eV, or 139% of their measured size. The median of three of our higher-energy boundaries stood for a polycrystal. Ours is the lowest site's energy at 0 K, while a measurement is made hot, and averages over many sites.", "clean_boundary": {"method": "r²SCAN", "crystal": "fcc", "sigma": 7, "disorientation_deg": 38.21, "energy_J_m2": 0.642, "excess_volume_A": 0.44, "work_of_separation_J_m2": 1.57, "roomiest_hole_radius_A": 2.24, "roomiest_hole_radius_in_the_bulk_A": 2.0, "repeat_in_coincidence_cells": 1, "found_by": "A search of 1,942 trials on interatomic potentials, ranked by the learned PET-MAD, varied the grains' slide, the boundary's number of atoms and its repeat, at the crystal's composition. r²SCAN relaxed the lowest candidates, and this is the lowest of those that ended soundly, or the simplest that ties with it."}, "in_the_perfect_crystal": [{"form": "in place of Al", "r²SCAN": {"site_without_the_guest": {"neighbours": "12 Al at a mean 2.82 Å", "Voronoi_volume_A3": 15.9}, "guest_to_neighbours_A": {"Al": [2.78, 2.78, 2.78, 2.78, 2.78, 2.78, 2.78, 2.78, 2.78, 2.78, 2.78, 2.78]}, "guest_Voronoi_volume_A3": 15.2, "largest_move_of_the_host_A": 0.04, "guest_Bader_charge_e": -0.78}}, {"form": "interstitial", "r²SCAN": {"nearest_site_of_the_clean_cell_A": 1.99, "guest_to_neighbours_A": {"Al": [2.3, 2.3, 2.3, 2.3, 2.3, 2.3]}, "guest_Voronoi_volume_A3": 12.1, "largest_move_of_the_host_A": 0.31, "guest_Bader_charge_e": -3.14, "above_the_lowest_eV": 1.73}}], "at_the_boundary": [{"form": "in place of Al, 0.5 Å from the plane", "such_places_per_nm2": 3.35, "r²SCAN": {"site_without_the_guest": {"neighbours": "10 Al at a mean 2.78 Å", "Voronoi_volume_A3": 16.3}, "guest_to_neighbours_A": {"Al": [2.51, 2.52, 2.56, 2.58, 2.6, 2.65, 2.67, 2.69, 2.97]}, "guest_Voronoi_volume_A3": 14.7, "largest_move_of_the_host_A": 0.2, "segregation_energy_eV": -0.45}}, {"form": "interstitial, 0.4 Å from the plane", "such_places_per_nm2": 3.35, "r²SCAN": {"nearest_site_of_the_clean_cell_A": 2.01, "guest_to_neighbours_A": {"Al": [2.38, 2.44, 2.45, 2.46, 2.5, 2.55, 2.65, 2.65, 2.67]}, "guest_Voronoi_volume_A3": 12.7, "largest_move_of_the_host_A": 0.37, "segregation_energy_eV": -0.33}}, {"form": "interstitial, 0.7 Å from the plane", "such_places_per_nm2": 3.35, "r²SCAN": {"nearest_site_of_the_clean_cell_A": 1.9, "guest_to_neighbours_A": {"Al": [2.37, 2.42, 2.51, 2.55, 2.56, 2.59, 2.61, 2.63, 2.94]}, "guest_Voronoi_volume_A3": 13.4, "largest_move_of_the_host_A": 0.53, "segregation_energy_eV": -0.31}}, {"form": "in place of Al, 1.8 Å from the plane", "such_places_per_nm2": 3.35, "r²SCAN": {"site_without_the_guest": {"neighbours": "11 Al at a mean 2.81 Å", "Voronoi_volume_A3": 16.3}, "guest_to_neighbours_A": {"Al": [2.52, 2.58, 2.65, 2.67, 2.68, 2.68, 2.69, 2.74, 2.75]}, "guest_Voronoi_volume_A3": 15.0, "largest_move_of_the_host_A": 0.19, "segregation_energy_eV": -0.21}}, {"form": "in place of Al, 1.2 Å from the plane", "such_places_per_nm2": 3.35, "r²SCAN": {"site_without_the_guest": {"neighbours": "10 Al at a mean 2.82 Å", "Voronoi_volume_A3": 17.3}, "guest_to_neighbours_A": {"Al": [2.58, 2.6, 2.6, 2.61, 2.62, 2.67, 2.69, 2.82, 2.88, 3.0]}, "guest_Voronoi_volume_A3": 15.4, "largest_move_of_the_host_A": 0.26, "segregation_energy_eV": -0.15}}, {"form": "in place of Al, 2.0 Å from the plane", "such_places_per_nm2": 3.35, "r²SCAN": {"site_without_the_guest": {"neighbours": "11 Al at a mean 2.81 Å", "Voronoi_volume_A3": 16.3}, "guest_to_neighbours_A": {"Al": [2.61, 2.63, 2.65, 2.67, 2.7, 2.7, 2.78, 2.78, 2.82, 2.83, 3.03]}, "guest_Voronoi_volume_A3": 15.1, "largest_move_of_the_host_A": 0.16, "segregation_energy_eV": -0.12}}, {"form": "in place of Al, 3.4 Å from the plane (the tightest site)", "such_places_per_nm2": 3.35, "r²SCAN": {"site_without_the_guest": {"neighbours": "12 Al at a mean 2.82 Å", "Voronoi_volume_A3": 15.9}, "guest_to_neighbours_A": {"Al": [2.7, 2.74, 2.74, 2.74, 2.77, 2.77, 2.78, 2.79, 2.8, 2.82, 2.84, 2.85]}, "guest_Voronoi_volume_A3": 15.2, "largest_move_of_the_host_A": 0.1, "segregation_energy_eV": 0.03}}, {"form": "in place of Al, 1.7 Å from the plane (the roomiest site)", "such_places_per_nm2": 3.35, "r²SCAN": {"site_without_the_guest": {"neighbours": "12 Al at a mean 2.96 Å", "Voronoi_volume_A3": 18.7}, "guest_off_that_site_A": 0.72, "guest_to_neighbours_A": {"Al": [2.55, 2.57, 2.63, 2.67, 2.68, 2.73, 2.73, 2.89, 2.91]}, "guest_Voronoi_volume_A3": 17.2, "largest_move_of_the_host_A": 0.12, "segregation_energy_eV": 0.22}}], "lowest_form": {"segregation_energy_eV": {"r²SCAN": -0.45, "PBEsol": -0.43, "RPBE": -0.35}, "agreement": "The methods agree on the sign. In r²SCAN, PBEsol and RPBE the boundary binds the guest. They span 0.10 eV, or 22% of the largest."}, "cohesion": {"method": "The cell is parted at the weakest cut that was found for the clean boundary (others may be as weak) by 13 Å of vacuum, with a dipole correction, and relaxed. The change in the work of separation is the guest's energy on the faces less that in its lowest form at the boundary (Rice and Wang's measure), so a positive one strengthens it and a negative one embrittles it. This is ideal brittle parting, with no plasticity, and it matters only as far as the guest gathers there. r²SCAN relaxed 4 of the potential's forms on the faces.", "lab_check": "This sort passed its lab check, of the sign of a guest's effect on cohesion in metals. Most of those measurements are loose, and the size of the change is unchecked.", "with_the_guest_in_its_lowest_form_on_or_just_under_either_face": {"form": "added, in the outermost plane of a face", "r²SCAN": {"guest_to_neighbours_A": {"Al": [2.42, 2.46, 2.49, 2.55, 2.61, 2.64]}, "largest_move_of_the_host_A": 0.22, "guest_Bader_charge_e": -1.71, "change_in_work_function_eV": 0.0, "segregation_energy_eV": -0.14}, "change_in_work_of_separation_eV_per_guest": {"r²SCAN": 0.3, "PBEsol": 0.29, "RPBE": 0.19}, "at_this_coverage": {"r²SCAN": {"J_m2": 0.04, "percent_of_the_clean_work": 2.6}}, "agreement": "The methods agree on the sign. In r²SCAN, PBEsol and RPBE it raises the work of separation of the boundary. They span 0.11 eV, or 37% of the largest."}, "with_the_guest_left_where_that_cut_finds_it": {"form": "in place of Al, 0.5 Å beneath the outermost plane of a face, though open to the vacuum", "r²SCAN": {"site_without_the_guest": {"neighbours": "6 Al at a mean 2.76 Å"}, "guest_off_that_site_A": 0.5, "guest_to_neighbours_A": {"Al": [2.41, 2.46, 2.49, 2.59, 2.62, 2.63]}, "largest_move_of_the_host_A": 0.13, "guest_Bader_charge_e": -1.69, "change_in_work_function_eV": 0.0, "segregation_energy_eV": -0.08}, "change_in_work_of_separation_eV_per_guest": {"r²SCAN": 0.36, "PBEsol": 0.33, "RPBE": 0.24}, "at_this_coverage": {"r²SCAN": {"J_m2": 0.05, "percent_of_the_clean_work": 3.1}}, "agreement": "The methods agree on the sign. In r²SCAN, PBEsol and RPBE it raises the work of this parting, which isn't the easiest. They span 0.12 eV, or 33% of the largest."}}, "structure": {"about": "The lowest form at the boundary, relaxed in r²SCAN, in Å, from the guest outwards. The boundary is normal to z.", "cell": [[9.225, -4.315, 0.0], [9.225, 8.629, 0.0], [0.0, 0.0, 28.639]], "atoms": "Cu 0.00 0.00 0.00; Al -0.40 0.92 -2.30; Al 0.00 0.93 2.34; Al -0.42 -1.94 -1.62; Al -0.04 -1.89 1.75; Al -0.13 2.60 0.03; Al 2.12 -1.58 0.00; Al 2.36 1.20 0.40; Al -2.31 -0.34 1.33; Al -2.65 -0.40 -1.29; Al 1.88 -0.60 -2.74; Al 2.26 -0.62 2.84; Al -2.20 -3.10 0.45; Al -2.35 2.40 1.86; Al -2.79 2.28 -1.80; Al 1.85 2.11 -3.40; Al 4.26 -0.45 -1.29; Al 1.84 -3.32 -2.44; Al 1.95 3.88 -1.28; Al -0.43 -0.97 -4.40; Al -0.02 -0.95 4.46; Al -0.48 3.69 -2.67; Al 2.27 2.11 3.40; Al -2.33 0.57 3.97; Al -0.05 3.69 2.82; Al -2.33 -2.19 3.37; Al -4.46 1.26 0.40; Al 2.28 -3.34 2.37; Al 2.26 3.92 1.36; Al 4.54 -0.37 1.36; Al -2.76 0.55 -3.93; Al -2.30 4.26 -0.07; Al -2.74 -2.20 -3.35; Al -0.35 -4.69 -1.29; Al -0.03 -4.68 1.36; Al -4.68 -1.63 0.06; Al 4.10 2.24 -1.75; Al -0.46 1.82 -4.97; Al -0.02 1.83 5.02; Al -0.48 -3.73 -3.92; Al -0.03 -3.73 3.96; Al 4.56 2.36 1.81; Al -4.66 -0.61 2.81; Al 0.13 5.53 0.43; Al 4.15 0.56 -3.96; Al -5.11 -0.59 -2.66; Al 4.17 -2.21 -3.42; Al 1.84 0.26 -5.53; Al 1.85 -2.48 -5.03; Al 2.28 0.27 5.56; Al 2.28 -2.49 5.04; Al -2.33 3.36 4.50; Al 4.58 0.58 3.98; Al -4.65 2.12 3.42; Al -2.36 -4.94 2.82; Al -2.74 3.34 -4.45; Al -4.63 -3.37 2.39; Al -2.80 -4.92 -2.66; Al 4.62 4.27 -0.09; Al 1.82 4.87 -3.94; Al -5.09 -3.33 -2.43; Al -2.32 -1.27 6.09; Al 2.28 4.89 3.97; Al -2.75 -1.27 -6.04; Al -6.88 -0.01 -0.09; Al 4.17 3.34 -4.44; Al 6.46 0.96 -2.42; Al 1.85 3.04 -6.06; Al -0.47 -0.04 -7.12; Al -0.02 -0.03 7.17; Al -0.47 4.58 -5.51; Al -0.47 -2.81 -6.59; Al -2.33 1.50 6.63; Al 2.29 3.05 6.10; Al -0.02 -2.80 6.63; Al -0.03 4.59 5.55; Al 4.59 3.36 4.48; Al -4.64 0.27 5.55; Al -2.34 -4.04 5.55; Al -4.63 -2.48 5.02; Al -0.02 6.43 3.40; Al -2.76 1.50 -6.60; Al 6.83 2.67 0.05; Al 6.90 0.94 2.40; Al -2.77 -4.04 -5.51; Al -6.95 -1.93 1.81; Al 4.17 -1.27 -6.07; Al -5.07 0.26 -5.52; Al -5.07 -2.47 -5.01; Al 4.60 -1.27 6.10; Al -7.44 -2.05 -1.75; Al 4.15 1.50 -6.61; Al 1.84 -1.57 -7.68; Al -0.46 2.74 -7.66; Al -0.01 2.75 7.70; Al 2.29 -1.57 7.71; Al 4.59 1.51 6.63; Al -0.45 -5.58 -6.05; Al -0.01 -5.58 6.09; Al -6.94 -0.95 4.47; Al 6.46 1.84 -5.02; Al 1.83 1.21 -8.21; Al 1.84 -4.35 -7.13; Al 2.28 1.20 8.25; Al -7.37 -0.97 -4.44; Al -2.32 4.28 7.18; Al 6.90 1.84 5.03; Al -2.31 -0.34 8.79; Al -2.33 -3.11 8.24; Al -4.63 -1.57 7.71; Al -2.77 -0.34 -8.75; Al -2.78 -3.11 -8.20; Al 4.15 4.28 -7.13; Al -5.07 -1.57 -7.67; Al -0.47 -1.89 -9.27; Al -0.01 -1.91 9.29; Al 4.60 4.29 7.17; Al -4.64 1.20 8.25; Al 6.46 -0.03 -7.14; Al 8.76 2.12 -3.39; Al 4.15 -0.33 -8.75; Al -5.08 1.20 -8.21; Al 1.84 3.98 -8.75; Al -0.47 0.90 -9.82; Al -2.32 2.40 9.29; Al -0.47 5.52 -8.20; Al -0.03 0.90 9.87; Al -0.46 -4.65 -8.74; Al -0.02 5.52 8.24; Al 2.30 3.98 8.79; Al 4.61 -0.33 8.79; Al 0.00 -4.65 8.79; Al -6.94 -0.03 7.17; Al -2.78 2.43 -9.27; Al -6.94 -2.80 6.63; Al -7.38 -2.81 -6.59; Al 6.46 2.75 -7.67; Al 4.14 2.43 -9.27; Al 1.83 -0.63 -10.33; Al 1.83 -3.42 -9.82; Al 2.32 -0.62 10.36; Al 4.60 2.41 9.29; Al 2.28 -3.42 9.87; Al 6.91 2.75 7.70; Al -0.47 3.68 -10.32; Al 0.01 3.69 10.36; Al 1.84 2.15 -10.90; Al -4.60 -0.62 10.36; Al 2.30 2.13 10.92; Al -2.31 -2.19 10.92; Al -4.64 -3.41 9.87; Al -2.78 -2.17 -10.90; Al -5.08 -0.63 -10.33; Al -5.08 -3.42 -9.82; Al -2.29 -4.94 10.36; Al -6.93 -1.91 9.29; Al -2.78 -4.95 -10.33; Al 6.45 0.90 -9.82; Al -2.76 0.56 -11.48; Al 4.14 -2.17 -10.90; Al -2.30 0.52 11.66; Al 0.00 -1.05 11.89; Al -0.49 -0.99 -11.91; Al -7.39 -1.89 -9.27; Al -4.62 2.13 10.91; Al 6.89 0.90 9.87; Al -0.46 -3.75 -11.48; Al 4.15 0.56 -11.48; Al 0.01 -3.79 11.66; Al -2.31 3.27 11.89; Al 4.62 0.52 11.66; Al 1.85 4.88 -11.48; Al -0.48 1.88 -12.48; Al 0.00 6.44 10.91; Al -2.80 3.32 -11.92; Al 0.04 1.98 12.54; Al 2.32 4.84 11.66; Al 1.83 -2.44 -12.48; Al 2.35 -2.34 12.54; Al 4.12 3.32 -11.92; Al 1.83 0.32 -12.95; Al 4.61 3.27 11.89; Al 2.17 0.34 13.03; Al -4.57 -2.34 12.54; Al -5.09 -2.44 -12.48; Al -0.47 4.64 -12.95; Al -6.92 -1.05 11.89; Al -2.78 -3.99 -12.95; Al -0.14 4.66 13.03; Al -2.44 -3.97 13.03; Al -4.75 0.34 13.03; Al -5.08 0.32 -12.95; Al -7.41 -0.99 -11.92; Al 8.75 2.14 -10.90; Al 6.44 1.88 -12.48; Al -0.53 -0.02 14.23; Al -2.96 -1.29 -13.89; Al 1.66 3.02 -13.89; Al 6.96 1.98 12.54; Al 3.96 -1.29 -13.89; Al -0.42 -2.73 -14.25; Al -2.72 1.58 -14.25; Al 4.19 1.58 -14.25; Al 1.78 -4.34 14.23; Al -0.65 -5.61 -13.89; Al 4.08 4.29 14.23; Al 6.39 -0.02 14.23; Al -7.34 -2.73 -14.25"}, "run_times": ["relaxations with the learned potential PET-MAD, which propose the guest's sites, 3 runs (208 to 256 atoms): 186 to 363 s each on 16 vCPUs (AMD EPYC).", "r²SCAN relaxation, 20 runs (208 to 257 atoms): 61 to 268 s each on 8 vCPUs (AMD EPYC).", "r²SCAN single point, with a search for lower electronic states, in the DFT code, 12 runs (208 to 257 atoms): 21 to 34 s each on one H200.", "PBEsol stresses of the perfect crystal, for its lattice, in the DFT code (1 atoms): 4 s on 16 vCPUs (AMD EPYC).", "PBEsol single point, with a search for lower electronic states, in the DFT code, 4 runs (208 to 256 atoms): 18 to 28 s each on one H200.", "RPBE stresses of the perfect crystal, for its lattice, in the DFT code (1 atoms): 4 s on 16 vCPUs (AMD EPYC).", "RPBE single point, with a search for lower electronic states, in the DFT code, 6 runs (208 to 256 atoms): 17 to 27 s each on one H200.", "r²SCAN single point, with a search for lower electronic states, in the DFT code (208 atoms): 33 s on one H100.", "RPBE single point, with a search for lower electronic states, in the DFT code (208 atoms): 19 s on one H100.", "r²SCAN single point, with a search for lower electronic states, in the DFT code, 2 runs (208 to 209 atoms): 238 s each on 32 vCPUs (AMD EPYC).", "PBEsol single point, with a search for lower electronic states, in the DFT code, 3 runs (208 to 209 atoms): 192 to 224 s each on 16 vCPUs (AMD EPYC).", "RPBE single point, with a search for lower electronic states, in the DFT code, in which at least one calculation stopped for want of memory, 3 runs (208 to 209 atoms): 157 to 166 s each on 16 vCPUs (AMD EPYC)."]}